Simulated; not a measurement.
{"reaction": "Ru(CH2CHCH2)2 + CH3CH2I → Ru(CH2CHCH2)2(C2H5)I", "what": "Oxidative addition in the gas: the metal inserts into the C–I bond of CH3CH2I.", "abbreviations": {"CH2CHCH2": "allyl"}, "about": "One reaction of two uncharged molecules in the gas. The first is a precursor for atomic layer or chemical vapour deposition, a fragment of one or the product of its earlier exchanges, and the other a co-reactant, etchant, by-product or radical that it may meet. Such reactions run where doses overlap, and are only analogues of those on a surface. The reaction was listed by rule, so the same pair may react faster in another way, and its molecules may never have been made. Each is taken as a monomer, though some, such as BH3 and many of Al's, dimerise. Formulas show which atoms are joined, and no multiple bonds.", "method": {"program": "PySCF 2.15.1, in Gaussian basis sets with density fitting. Elements beyond Kr have scalar-relativistic core potentials, and lighter ones no relativity.", "search": "The learned potential OrbMol-v2 searched each molecule's shapes, conformers and spins. It sought the path from random guesses with the bonds half made, and by drawing the free molecules together, and followed each saddle down on both sides. Isomers of one complex are taken to interconvert freely.", "structures": "The lowest few forms of each molecule and the lowest path's saddles were relaxed in ωB97X-D3(BJ), in def2-TZVP with def2-SVP on C and H. So were that path's intermediates, and the reactants' complex and the deepest one where the potential binds them by over 34 kJ/mol, in one whole spin. That functional also gave the harmonic vibrations (by finite differences), the dipoles, the Mayer bond orders and the Hirshfeld charges, whose free atoms are spherical, spin-restricted Hartree–Fock ones.", "energies": "Single points on those structures in def2-TZVPD, with no counterpoise correction. ωB97M-V is the main method, and each molecule has the spin that is lowest in it. Open shells are unrestricted, and so is a singlet saddle, pair's complex or molecule with a partly filled d shell, where ωB97X-D3(BJ) finds that lower. Those states were tested for stability only in that functional, from which the others start. The d⁰ molecules of Cr, Ru and Os were tested too, unless a doubt says otherwise, but are taken as open shells only where all four functionals prefer that by 8 kJ/mol or more, since exact exchange favours it. Other singlet molecules are restricted and untested. r²SCAN has no exact exchange, and usually puts barriers too low. Spin–orbit coupling is left out, but for the levels of free O, OH and halogen atoms, which are from separate first-order PBE0 runs in our DFT code.", "thermal_terms": "Ideal gases at 1 bar, of rigid rotors with unscaled harmonic vibrations, each in one conformer. The entropy of modes under about 100 cm⁻¹ is damped by Grimme's formula. All the methods share these terms.", "rates": "Transition-state theory from the free reactants over each saddle, with Eckart's tunnelling. That is in series with their meeting, as hard spheres 5 Å across, and with the products' parting, by detailed balance with such a meeting (or for a single product, with its falling apart at kT/h). They're forward rates, in the limit of high pressure, with any complex in a steady state. An error of 10 kJ/mol changes one eightfold at 300 °C. The shared entropies' error can be tenfold too, and isn't in the spread."}, "known_errors": ["Against measurements on small molecules, ωB97M-V missed three of our five marks. Its reaction enthalpies are off by 7 kJ/mol on average (8%) in 27 cases with no transition metal, which passed, and by 20 (24%) in 14 with one, which missed. Its 16 rates of abstraction are off threefold on average, which passed. Its 12 other rates are off twentyfold, and their changes between like cases by 106%, which missed. The worst are its only two of transition metals: Ti(NMe2)4 with NH3 is ten million times too slow, for no known reason, and Fe(CO)4 with H2, which changes spin, 20,000 times too fast. Its 20 activation energies are off by 7 kJ/mol (42%), which missed. In that order CCSD(T), which lacks that Ti case, is off by 6%, 16%, elevenfold, eightfold and 21%. Four more cases have no calculated rate. Nearly all the rates are of silanes and germanes, and none is of Mo, W, Ru, Rh or Ir, nor of an exchange between centres, a silylation, an addition to an oxo or a transfer of O.", "In 47 random cases with a rate, most of them small, a separate search from other random starts gave one over ten times higher in 1 (2%), by 300,000 times, and over ten times lower in 2.", "DFT refines only the potential's lowest saddle for a stage, unless that fails. "], "molecules": {"Ru(CH2CHCH2)2": {"spin": "singlet", "other_spins_over_it_kJ_mol": {"triplet": {"ωB97M-V": 5.4, "PW6B95-D3(BJ)": 14.0, "PBE0-D3(BJ)": 3.5, "r²SCAN-D4": 4.9}}, "charges_e": ["Ru +0.36"], "dipole_D": 0.32, "symmetry_number": 2}, "CH3CH2I": {"spin": "singlet", "reacting_bonds": ["C–I 2.13 Å, order 1.03"], "charges_e": ["C -0.08"], "dipole_D": 1.91, "symmetry_number": 1}, "Ru(CH2CHCH2)2(C2H5)I": {"spin": "singlet", "reacting_bonds": ["Ru–C 2.06 Å, order 0.94", "Ru–I 2.72 Å, order 0.83"], "charges_e": ["Ru +0.40"], "dipole_D": 5.57, "symmetry_number": 1}}, "the_parted_bond_in_the_product": "C–I 4.36 Å, order 0.03", "reaction_enthalpy_at_298_K_kJ_mol": {"ωB97M-V": -153.9, "PW6B95-D3(BJ)": -156.7, "PBE0-D3(BJ)": -159.0, "r²SCAN-D4": -170.4, "range": "16.5 kJ/mol, 10% of their mean size", "signs": "agree"}, "of_which_zero_point_kJ_mol": 14.6, "reaction_entropy_at_298_K_J_mol_K": -201.0, "ωB97M-V_reaction_free_energy_at_1_bar_kJ_mol": {"100 °C": -78.7, "200 °C": -58.5, "300 °C": -38.4, "400 °C": -18.5}, "paths": [{"whole_spin": "singlet", "tries": 104, "path": "The lowest found. A lower one may exist.", "stages": [{"saddle_between": "the reactants' complex and the product, by descents in DFT", "imaginary_mode_cm-1": "119i", "enthalpy_over_the_free_reactants_at_298_K_kJ_mol": {"ωB97M-V": -41.9, "PW6B95-D3(BJ)": -44.4, "PBE0-D3(BJ)": -48.7, "r²SCAN-D4": -51.6, "range": "9.7 kJ/mol, 21% of their mean size", "signs": "agree"}, "of_which_zero_point_kJ_mol": 5.8, "entropy_at_298_K_J_mol_K": -197.7, "parting": ["C–I 2.22 Å, order 0.86"], "forming": ["Ru–C 2.24 Å, order 0.32", "Ru–I 2.71 Å, order 0.49"], "other_bonds_between_the_two": ["Ru–H 1.75 Å, order 0.27"], "charge_on_the_first_reactants_atoms_e": -0.12, "structure_Å": "Ru 0.00 0.00 0.00; C -0.60 -1.59 -1.38; H -0.26 -1.58 -2.43; H -1.67 -1.74 -1.25; C 0.30 -2.06 -0.40; H 1.32 -2.34 -0.68; C -0.05 -1.90 0.97; H 0.69 -2.17 1.73; H -1.09 -2.07 1.28; C 0.58 1.61 1.38; H 0.75 2.50 0.76; H -0.01 1.78 2.29; C 1.52 0.56 1.37; H 1.63 -0.09 2.24; C 2.12 0.22 0.12; H 2.76 -0.67 0.08; H 2.44 1.02 -0.56; C -1.71 1.45 -2.55; H -2.65 2.01 -2.63; H -1.90 0.40 -2.82; H -1.00 1.86 -3.29; C -1.11 1.56 -1.16; H -1.03 2.60 -0.83; H 0.01 1.18 -1.30; I -2.58 0.77 0.30"}], "lowest_complexes_found": [{"what": "the reactants' complex", "enthalpy_over_the_free_reactants_at_298_K_kJ_mol": {"ωB97M-V": -75.7, "PW6B95-D3(BJ)": -76.3, "PBE0-D3(BJ)": -81.6, "r²SCAN-D4": -79.9, "range": "5.9 kJ/mol, 8% of their mean size", "signs": "agree"}, "entropy_at_298_K_J_mol_K": -170.4, "parting": ["C–I 2.13 Å, order 1.00"], "forming": ["Ru–C 3.83 Å, order 0.00", "Ru–I 2.66 Å, order 0.51"], "charge_on_the_first_reactants_atoms_e": -0.18}]}], "rates": {"°C": [100, 200, 300, 400], "log10_rate_constant_cm3_per_molecule_and_s": {"ωB97M-V": [-10.9, -12.0, -12.6, -13.1], "PW6B95-D3(BJ)": [-10.6, -11.7, -12.4, -12.9], "PBE0-D3(BJ)": [-10.1, -11.2, -12.0, -12.6], "r²SCAN-D4": [-9.9, -10.9, -11.8, -12.3], "range": [1.0, 1.1, 0.8, 0.8]}, "ωB97M-V_log10_chance_per_collision": [-1.3, -2.4, -3.1, -3.6], "ωB97M-V_limited_at_300_°C_by": "a saddle", "ωB97M-V_tunnelling_factor_at_the_highest_saddle": [1.0, 1.0, 1.0, 1.0]}, "doubts": ["A single product has to lose its energy in collisions, so at a reactor's low pressure the rate can be far lower, or the product may fall apart in another way.", "Only side-on paths were sought, and none by attack on the carbon's back or by radicals.", "Some of these results are doubtful; see the notes after them."], "notes_on_the_results": {"doubts": ["On the potential the singlet saddle's descent towards the products stops in a strained form, about 75 kJ/mol over them. The way between the two wasn't sought, so the barrier may be higher.", "Its highest saddle lies below the free reactants in electronic energy, where transition-state theory overstates the rate. No barrier was sought on the way into the complex before it.", "The product's values are for its lowest isomer, whose new ligands are 131° apart. The path may end in a higher isomer that has them side by side, and no way between the two was sought."]}, "run_times": ["search over shapes, conformers and spins, with the learned potential OrbMol-v2, 2 runs (8 to 17 atoms): 19 to 122 s each on 4 vCPUs (AMD EPYC).", "ωB97X-D3(BJ) relaxations and vibrations, and single points in four functionals, in PySCF, 2 runs (17 to 25 atoms): 1,658 to 6,456 s each on 8 vCPUs (Intel Xeon).", "ωB97X-D3(BJ) relaxations and vibrations, and single points in four functionals, in PySCF (8 atoms): 100 s on 4 vCPUs (AMD EPYC).", "search over shapes, conformers and spins, with the learned potential OrbMol-v2 (25 atoms): 199 s on 16 vCPUs (AMD EPYC).", "search for a reaction's path, with the learned potential OrbMol-v2 (25 atoms): 1,259 s on 16 vCPUs (AMD EPYC).", "ωB97X-D3(BJ) saddle search and vibrations, and single points in four functionals, in PySCF (25 atoms): 7,891 s on 8 vCPUs (Intel Xeon).", "ωB97X-D3(BJ) relaxation of a complex, its vibrations, and single points in four functionals, in PySCF (25 atoms): 3,287 s on 8 vCPUs (AMD EPYC)."]}